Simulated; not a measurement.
{"formula": "Li4FePo3O12", "space_group": "P2", "property": "band gap", "method": {"name": "HSE06, without phonons or spin–orbit coupling", "program": "dft", "known_error": "In our tests on 44 magnetic insulators of 3d metals, HSE06 missed the measured gap, mostly an edge of absorption, by 0.7 eV on average, and was usually too wide."}, "notes": ["Whether the gap is direct is judged in the zone of the magnetic cell, which is twice as large as the crystal's primitive cell and folds its bands.", "Spin–orbit coupling, which is left out, may narrow or close this gap.", "In our tests on 27 insulators with polonium, it took 0.7 eV off the gap in the median, and up to 1.5.", "HSE06 can hold up moments and open a false gap in a compound that is really a metal, as many with one d electron or a mixed valence are.", "HSE06 with spin–orbit coupling isn't set up here for magnets.", "The remaining notes are on the crystal's structure and ground state.", "Nearly all the compounds of Po from which the hull is built are copies of like elements' compounds, so a missing competing phase is likelier than usual.", "r²SCAN can choose the wrong magnetic order, or give one to a crystal that really has none."], "caution": "The crystal's structure or ground state is in some doubt; see the notes after the results.", "values": {"band_gap_eV": 1.01, "gap_type": "indirect", "least_direct_gap_eV": 1.15, "band_gap_with_spin_orbit_eV": null}, "structure": {"cell": {"a": 5.035, "b": 8.867, "c": 5.319, "beta": 92.14}, "sites": [["Li", "1a", 0, 0, 0], ["Li", "1b", 0, 0.4106, 0.5], ["Li", "1c", 0.5, 0.8484, 0], ["Li", "1d", 0.5, 0.5273, 0.5], ["Fe", "1a", 0, 0.606, 0], ["Po", "1b", 0, 0.7802, 0.5], ["Po", "1c", 0.5, 0.3163, 0], ["Po", "1d", 0.5, 0.1005, 0.5], ["O", "2e", 0.2033, 0.7836, 0.1818], ["O", "2e", 0.2067, 0.6135, 0.6854], ["O", "2e", 0.2405, 0.9426, 0.6795], ["O", "2e", 0.2533, 0.4631, 0.164], ["O", "2e", 0.2844, 0.2849, 0.6663], ["O", "2e", 0.2813, 0.1357, 0.1572]], "relaxed_in": "r²SCAN", "starting_structure": "a guess, made by putting other elements into another crystal's structure, with its cell estimated from like compounds, by learned potentials and a fit to DFT's volumes"}, "ground_state": {"method": "r²SCAN", "program": "dft", "energy_above_hull_meV_per_atom": 122, "band_gap_eV": 0.35, "magnetic_order": "antiferromagnetic"}, "notes_on_the_results": {"notes": ["The remaining notes are on the crystal's structure and ground state.", "Another structure of this formula, one built by analogy with a form of Li₄FeTe₃O₁₂, in space group P1, lies 13 meV per atom below the crystal.", "A further run with spin–orbit coupling ended with markedly other moments than the ground state's, which may or may not be the coupling's doing."]}, "run_times": {"this_property": ["HSE06 single point with band energies (40 atoms, 16 k-points, bands at 4 k-points, spin-polarised): 3.4 min on 32 vCPUs (Intel Xeon)."]}}